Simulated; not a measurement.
{"formula": "La3Y2Ge3", "space_group": "P6_3/mcm", "property": "magnetic ground state among collinear orders", "method": {"name": "r²SCAN", "program": "dft", "known_error": "On metals with no moment on V to Ni or in an f shell in our tests, it told rightly whether a magnet has a net moment or is an antiferromagnet in 4 of 7, gave moments to 7 of 18 that have no magnetic order, and made weak magnets' moments several times too large. Its competing phases and elements may have used any of our builds. Put on one zero, their energies agreed within 0.13 meV per atom in nine of ten, but about one magnetic run in fifty ended in another state."}, "notes": ["The moments are spins alone, and a site's is that within a sphere whose radius is about 0.4 of its atom's shortest bond.", "The polarisation is averaged over about 0.1 eV."], "caution": "Some of these results are doubtful; see the notes after them.", "values": {"magnetic_order": "ferromagnetic", "kind_of_order_is_decided_in_this_method": false, "net_moment_μB_per_formula_unit": 2.45, "magnetisation_T": 0.13, "site_moments_μB": {"La": 0.19, "Y": 0.23, "Ge": -0.05}, "spin_polarisation_at_fermi_level_percent": 16, "list_of_orders": [{"order": "parallel spins", "energy_meV_per_magnetic_atom": 0}, {"order": "parallel spins (0.1 μB on La)", "energy_meV_per_magnetic_atom": 0.4}, {"order": "spins opposed in half of the Y–Y pairs at 3.31 Å (0.2 μB on only half of the La)", "energy_meV_per_magnetic_atom": 3.6}, {"order": "parallel spins on Y with the smaller Y opposed (no moment on La and 0.2 μB on only half of the Y)", "energy_meV_per_magnetic_atom": 9.9}]}, "structure": {"cell": {"a": 8.897, "c": 6.621}, "sites": [["La", "6g", 0.2583, 0, 0.25], ["Y", "4d", "1/3", "2/3", 0], ["Ge", "6g", 0.6087, 0, 0.25]], "relaxed_in": "r²SCAN", "starting_structure": "a guess, made by putting other elements into a known structure and scaling its cell"}, "ground_state": {"method": "r²SCAN", "program": "dft", "energy_above_hull_meV_per_atom": 50}, "notes_on_the_results": {"notes": ["By their coarse meshes of k-points, the list's energies can be several meV off.", "The magnetic order is undecided, since the lowest states are too close to rank with confidence. One of them has a net moment of 1.6 μB per formula unit, and the values are for another. DFT often gives a metal weak moments that the real one lacks, so this one's may not be real.", "This is the lowest state found from 52 collinear starts. The list's distances and energies, per La or Y atom, are from rougher runs with fewer k-points, on the structure relaxed from parallel spins. With the two compared states relaxed and with the full k-points, the best other state lies 3.5 meV per La or Y atom higher. The list leaves out the state without moments, which lies at +22."]}}